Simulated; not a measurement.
{"formula": "Ti10PdSb5", "space_group": "I422", "property": "Bader charges", "method": {"name": "r²SCAN, with Bader's analysis of the density", "program": "our DFT code", "known_error": "In our tests on over 100 crystals, our DFT code's and VASP's mean charges of an element differed by 0.01 e in the median, and by about 0.3 e at most, in perchlorates, where our DFT code's match a calculation with all the electrons."}, "notes": ["Sites are numbered by element in the order of the structure's list, and are given only where an element's atoms differ by 0.05 e or more.", "A Bader charge is not an oxidation state: in a salt it's usually smaller, and in an alloy it also counts how the atoms share the space.", "Our own script averages the atoms' charges, and gives any maximum of the density on a bond between two like atoms of a non-metal or metalloid to those atoms.", "Electrons between the atoms, as in an electride, count as an atom's unless the density has a maximum there.", "The values leave out spin–orbit coupling."], "values": {"mean_charges_e": {"Ti": 0.99, "Pd": -1.74, "Sb": -1.63}, "charges_of_unlike_sites_e": {"Ti1": 0.83, "Ti2": 1.03, "Sb1": -1.25, "Sb2": -1.72}, "mean_basin_volumes_Å3": {"Ti": 12.7, "Pd": 23.0, "Sb": 28.0}}, "structure": {"cell": {"a": 10.493, "c": 5.266}, "sites": [["Ti", "4c", 0, 0.5, 0], ["Ti", "16k", 0.0766, 0.2244, 0.2478], ["Pd", "2a", 0, 0, 0], ["Sb", "2b", 0, 0, 0.5], ["Sb", "8j", 0.1635, 0.6635, 0.25]], "relaxed_in": "r²SCAN", "starting_structure": "a guess, made by putting other elements into another crystal's structure, and relaxing or resizing it with learned potentials"}, "ground_state": {"method": "r²SCAN", "program": "our DFT code", "energy_above_hull_meV_per_atom": 0, "magnetic_order": "none"}, "run_times": {"this_property": ["Our DFT code, r²SCAN single point with Bader charges (16 atoms, 320 k-points): 66 s on 4 vCPUs (AMD EPYC)."]}}